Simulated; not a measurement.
{"material": "P4₂/mnm CoF₂(101) on R3m MoS₂(0001)", "family": "junctions of semiconductors and insulators", "design": {"substrate": "MoS2 R3m", "film": "CoF2", "fit": 1}, "method": "One abrupt interface between two stoichiometric slabs in vacuum, at 0 K, with the film strained to the substrate. Indices are on the axes of each space group's standard setting. Each crystal was relaxed beforehand in r²SCAN+rVV10 in VASP. The learned potential PET-MAD ranked its faces and endings, and with D3 chose the arrangement, and but for magnetic metals and some other magnets set the film's thinning and inner displacements and each slab's far face, which DFT holds as they are. r²SCAN+rVV10 in our DFT code (PAW, 480 eV, dipole correction) relaxed up to 6 Å on each side of the interface, and the same atoms of each slab alone, for up to three pairs of endings. The values are those of the pair with the highest work of separation less the cost of its two cuts, which is the potential's less what the bare slabs gain in DFT. Band edges are those of the unstrained bulk crystals in HSE06, plus any spin–orbit shift from r²SCAN in VASP, lined up by the atoms' potentials in each slab's middle, and followed to the interface along any field there.", "check_against_measurements": {"summary": "The valence offsets were compared with published measurements on 103 pairs, whatever face was measured, and the conduction offsets on 40, many of them derived from measured gaps. They were 0.91 and 0.93 eV off (root mean square). Half of the valence offsets were within 0.38 eV, but 19 missed by over 1 eV, and the worst by 3.9 eV. Sorted afterwards, those with a face that is said to be made neutral by a partly filled plane, or with a warning of a field, did no better than predicting no change, and those with a gap of over 6 eV were about 1.2 eV off. The work and the dipole are unchecked. About a fifth of the library was added after this comparison: most of its magnets, ordered alloys and semimetals, every crystal of over 24 atoms, and those with Pr, Nd or a noble gas.", "properties": {"valence offset": {"bar": "missed, with a mean error in a change of 0.92 eV, against a bar of 0.35 and 1.76 for predicting no change", "least_change_taken_as_resolved": "0.95 eV"}, "conduction offset": {"bar": "missed, with a mean error in a change of 0.70 eV, against a bar of 0.35 and 1.42 for predicting no change", "least_change_taken_as_resolved": "0.95 eV"}}}, "known_limit": "Our DFT code often warns that a k-mesh, which is shifted off Γ, lacks the crystal's symmetry. For 107 bulk crystals with that warning, the HSE06 gaps were within 0.1 eV of VASP's. Its effect on the slabs is untested.", "warnings": ["HSE06 can miss a magnet's gap by over 1 eV. It makes those of iron(III)'s and chromium(III)'s oxides too wide, and those of manganese(II)'s compounds too narrow.", "Nothing tests how far the two crystals would react in time, or whether this interface could be grown. Other faces, endings or oxygen contents can give very different values."], "caution": "Some of these results are doubtful; see the notes after them.", "substrate": {"formula": "MoS2", "space_group": "R3m", "lattice_lengths_A": [3.178, 3.178, 18.608], "face": "(0001)", "cells_in_the_ending": 1, "outer_planes_before_relaxing": "S, Mo at 1.6 Å", "on_the_relaxed_bare_face": "each element's outermost atom lies at a depth of 0.0 Å for S and 1.6 Å for Mo", "hse06_gap_eV": 1.41, "r2scan_rvv10_gap_without_spin_orbit_coupling_eV": 1.02, "spin_orbit_coupling_included": true, "bare_ionisation_energy_eV": 5.74, "bare_electron_affinity_eV": 4.33}, "film": {"formula": "CoF2", "space_group": "P4_2/mnm", "lattice_lengths_A": [4.632, 4.632, 3.179], "face": "(101)", "cells_in_the_ending": 1, "outer_planes_before_relaxing": "F₂, Co₂ at 0.8 Å, F₂ at 1.6 Å, F₂ at 2.6 Å", "on_the_relaxed_bare_face": "each element's outermost atom lies at a depth of 0.0 Å for F and 0.8 Å for Co", "space_group_note": "The group is that without the spins. The cell was relaxed in a magnetic order of lower symmetry.", "note": "The lattice lengths are the unstrained crystal's, and the bare levels the strained film's.", "hse06_gap_eV": 4.97, "r2scan_rvv10_gap_without_spin_orbit_coupling_eV": 1.71, "spin_orbit_coupling_included": false, "bare_ionisation_energy_eV": 7.53, "bare_electron_affinity_eV": 2.57}, "fit": "2 cells of CoF₂(101) on 6 of MoS₂(0001), with [10-1] along [10-10], in 52.5 Å² and 156 atoms; the film is strained by +2.9% and −2.0% in the plane and −0.5% along its normal", "values": {"valence_offset_eV": -1.47, "conduction_offset_eV": 2.09, "work_of_separation_J_per_m2": 0.37, "shortest_distance_across_A": 2.89, "interface_dipole_eV": 0.33, "alignment": "straddling (type I), with the lower conduction edge in MoS₂ and the higher valence edge in MoS₂"}, "standard_errors": {}, "definitions": {"valence_offset_eV": "The film's valence edge less the substrate's.", "conduction_offset_eV": "The film's conduction edge less the substrate's.", "work_of_separation_J_per_m2": "The energy to part the interface into two relaxed slabs, with the film still strained.", "shortest_distance_across_A": "The shortest distance between an atom of the substrate and one of the film.", "interface_dipole_eV": "How far joining raises the film's levels against the substrate's, from where a common vacuum level puts them."}, "search": ["the learned potential PET-MAD, with D3's dispersion, relaxed 32 placings, and has a work of separation of 0.36 J/m² for this one", "MoS₂ ends, before relaxing and in one cell of its face, in S, Mo at 1.6 Å", "CoF₂ ends, before relaxing and in one cell of its face, in F₂, Co₂ at 0.8 Å, F₂ at 1.6 Å, F₂ at 2.6 Å", "the potential has no spin, and was given Zn in place of Co"], "other_endings": [], "bonding": "shortest distance across 2.89 Å (F–S, the film's atom first); contacts within 1.17 times their covalent radii and 0.7 Å of both atoms' shortest: none", "magnetism": ["bulk CoF₂ is antiferromagnetic, with 2.7 µB on Co, which came lowest from 7 collinear starts in VASP's r²SCAN before it was relaxed; longer and non-collinear orders weren't tried, and the real crystal's may differ", "in our DFT code's spheres, which differ from VASP's, its magnetic atoms nearest the interface have 2.5 µB on Co, against 2.5 µB on Co at the bare face; inside the slab they have 2.6 µB on Co", "CoF₂'s cells are counted as magnetic ones, and its slab's moments needn't cancel", "with spins started as in the bulk, the joined cell has 0.0 µB, and its parts 0.0"], "moments_of_the_structures_atoms_bohr_magnetons": [-0.0, 0.0, 0.0, 0.0, 0.0, -0.0, -0.0, 0.0, 0.0, -0.0, 0.0, -0.0, 0.0, 0.0, 0.0, 0.0, -0.0, -0.0, 0.0, -0.0, 0.0, 0.0, -0.0, 0.0, 0.0, -0.0, 0.0, -0.0, -0.0, -0.0, -0.0, -0.0, -0.0, -0.0, 0.0, -0.0, 0.0, 0.0, 0.0, -0.0, -0.0, -0.0, 0.0, -0.0, 0.0, 0.0, 0.0, 0.0, 0.0, -0.0, 0.0, 0.0, 0.0, 0.0, -0.0, 0.0, -0.0, -0.0, -0.0, -0.0, 0.0, 0.0, -0.0, -0.0, 0.0, -0.0, 0.0, -0.0, 0.0, 0.0, 0.0, -0.0, -0.0, 0.0, 2.51, -2.51, -0.02, 0.02, -0.03, 0.03, 2.58, -2.58, -0.02, 0.02, -0.03, 0.03, 2.59, -2.59, -0.02, 0.02, -0.02, 0.02, 2.59, -2.59, -0.02, 0.02, -0.02, 0.02, 2.59, -2.59, -0.02, 0.02, -0.02, 0.02, 2.58, -2.58, -0.03, 0.03, -0.02, 0.02, 2.52, -2.51, -0.0, 0.0, -0.0, 0.0, 2.51, -2.51, -0.02, 0.02, -0.03, 0.03, 2.58, -2.58, -0.02, 0.02, -0.03, 0.03, 2.59, -2.59, -0.02, 0.02, -0.02, 0.02, 2.59, -2.59, -0.02, 0.02, -0.02, 0.02, 2.59, -2.59, -0.03, 0.02, -0.02, 0.02, 2.58, -2.58, -0.03, 0.03, -0.02, 0.02, 2.51, -2.52, -0.0, -0.0], "structure": {"cell_A": [[0.0, 5.504, 0.0], [-9.533, 0.0, 0.0], [0.0, 0.0, 56.0]], "symbols": "S Mo S S Mo S S Mo S S Mo S S Mo S S Mo S S Mo S S Mo S S Mo S S Mo S S Mo S S Mo S S Mo S S Mo S S Mo S S Mo S S Mo S S Mo S S Mo S S Mo S S Mo S S Mo S S Mo S S Mo S F F Co Co F F F F Co Co F F F F Co Co F F F F Co Co F F F F Co Co F F F F Co Co F F F F Co Co F F F F Co Co F F F F Co Co F F F F Co Co F F F F Co Co F F F F Co Co F F F F Co Co F F F F Co Co F F", "substrate_atoms": 72, "positions_from_the_learned_potential_A": [[-4.77, 0.93, 7.41], [-4.77, 2.76, 8.97], [-4.77, 0.93, 10.52], [-6.36, 0.0, 13.56], [-6.36, 1.83, 15.11], [-6.36, 0.0, 16.66], [-6.36, 1.83, 19.76], [-4.77, 0.92, 21.31], [-6.36, 1.83, 22.87], [-4.76, 0.91, 25.87], [-4.75, 2.74, 27.43], [-4.74, 0.9, 28.97], [-6.36, 3.68, 7.41], [-6.36, 0.01, 8.97], [-6.36, 3.68, 10.52], [-7.94, 2.75, 13.56], [-7.94, 4.59, 15.11], [-7.94, 2.75, 16.66], [-7.94, 4.59, 19.76], [-6.36, 3.67, 21.31], [-7.94, 4.59, 22.87], [-6.34, 3.66, 25.88], [-6.34, 5.49, 27.43], [-6.35, 3.66, 28.98], [-1.59, 0.93, 7.41], [-1.59, 2.76, 8.97], [-1.59, 0.93, 10.52], [-3.18, 0.0, 13.56], [-3.18, 1.83, 15.11], [-3.18, 0.0, 16.66], [-3.18, 1.83, 19.76], [-1.59, 0.92, 21.31], [-3.18, 1.83, 22.87], [-1.58, 0.9, 25.86], [-1.58, 2.73, 27.42], [-1.58, 0.9, 28.97], [-3.18, 3.68, 7.41], [-3.18, 0.01, 8.97], [-3.18, 3.68, 10.52], [-4.77, 2.75, 13.56], [-4.77, 4.59, 15.11], [-4.77, 2.75, 16.66], [-4.77, 4.59, 19.76], [-3.18, 3.67, 21.31], [-4.77, 4.59, 22.87], [-3.17, 3.65, 25.87], [-3.17, 5.48, 27.42], [-3.16, 3.65, 28.99], [-7.95, 0.93, 7.41], [-7.95, 2.76, 8.97], [-7.95, 0.93, 10.52], [-0.0, 0.0, 13.56], [-0.0, 1.83, 15.11], [-9.53, 0.0, 16.66], [-0.0, 1.83, 19.76], [-7.94, 0.92, 21.31], [-9.53, 1.83, 22.87], [-7.93, 0.9, 25.87], [-7.94, 2.74, 27.42], [-7.94, 0.91, 28.99], [-0.0, 3.68, 7.41], [-0.0, 0.01, 8.97], [-0.0, 3.68, 10.52], [-1.59, 2.75, 13.56], [-1.59, 4.59, 15.11], [-1.59, 2.75, 16.66], [-1.59, 4.59, 19.76], [-0.0, 3.67, 21.31], [-1.59, 4.59, 22.87], [-9.52, 3.65, 25.86], [-9.52, 5.48, 27.42], [-9.52, 3.65, 28.96], [-7.88, 2.12, 48.59], [-7.32, 4.87, 48.59], [-1.78, 3.3, 47.81], [-8.66, 0.55, 47.81], [-0.17, 4.39, 47.16], [-0.74, 1.63, 47.16], [-7.91, 0.42, 45.95], [-7.3, 3.17, 45.95], [-1.61, 1.51, 45.27], [-8.83, 4.26, 45.27], [-0.15, 2.61, 44.5], [-0.75, 5.37, 44.5], [-7.89, 4.2, 43.43], [-7.31, 1.45, 43.43], [-1.64, 5.3, 42.66], [-8.79, 2.55, 42.66], [-0.16, 0.9, 41.88], [-0.74, 3.65, 41.88], [-7.89, 2.43, 40.83], [-7.31, 5.19, 40.83], [-1.64, 3.54, 40.05], [-8.79, 0.79, 40.05], [-0.16, 4.64, 39.27], [-0.74, 1.89, 39.28], [-7.89, 0.67, 38.22], [-7.31, 3.43, 38.22], [-1.64, 1.78, 37.44], [-8.79, 4.53, 37.44], [-0.16, 2.88, 36.67], [-0.74, 0.13, 36.67], [-7.92, 4.46, 35.58], [-7.29, 1.71, 35.58], [-1.66, 0.05, 34.84], [-8.77, 2.8, 34.84], [-0.14, 1.14, 34.13], [-0.76, 3.9, 34.14], [-7.9, 2.69, 32.92], [-7.3, 5.44, 32.91], [-6.29, 3.74, 32.3], [-8.89, 1.01, 32.29], [-0.21, 4.97, 31.53], [-0.71, 2.21, 31.51], [-3.12, 2.12, 48.59], [-2.56, 4.87, 48.59], [-6.55, 3.3, 47.81], [-3.89, 0.55, 47.81], [-4.93, 4.39, 47.16], [-5.5, 1.63, 47.16], [-3.14, 0.42, 45.95], [-2.53, 3.17, 45.95], [-6.38, 1.51, 45.27], [-4.06, 4.26, 45.27], [-4.91, 2.61, 44.5], [-5.52, 5.37, 44.5], [-3.12, 4.2, 43.43], [-2.55, 1.45, 43.43], [-6.41, 5.3, 42.66], [-4.03, 2.55, 42.66], [-4.93, 0.9, 41.88], [-5.51, 3.65, 41.88], [-3.12, 2.43, 40.83], [-2.55, 5.19, 40.83], [-6.41, 3.54, 40.05], [-4.03, 0.79, 40.05], [-4.93, 4.64, 39.27], [-5.51, 1.89, 39.28], [-3.12, 0.67, 38.22], [-2.55, 3.43, 38.22], [-6.41, 1.78, 37.44], [-4.03, 4.53, 37.44], [-4.93, 2.88, 36.67], [-5.51, 0.13, 36.67], [-3.14, 4.46, 35.59], [-2.52, 1.71, 35.58], [-6.43, 0.05, 34.84], [-4.0, 2.8, 34.84], [-4.92, 1.14, 34.14], [-5.52, 3.9, 34.14], [-3.13, 2.68, 32.92], [-2.55, 5.44, 32.93], [-1.54, 3.76, 32.3], [-4.15, 0.98, 32.3], [-4.92, 4.9, 31.51], [-5.51, 2.15, 31.53]], "relaxed_positions_A": [[-4.77, 0.93, 7.41], [-4.77, 2.76, 8.97], [-4.77, 0.93, 10.52], [-6.36, 0.0, 13.56], [-6.36, 1.83, 15.11], [-6.36, 0.0, 16.66], [-6.36, 1.83, 19.76], [-4.77, 0.92, 21.31], [-6.36, 1.83, 22.87], [-4.76, 0.9, 25.91], [-4.75, 2.74, 27.47], [-4.73, 0.9, 29.0], [-6.36, 3.68, 7.41], [-6.36, 0.01, 8.97], [-6.36, 3.68, 10.52], [-7.94, 2.75, 13.56], [-7.94, 4.59, 15.11], [-7.94, 2.75, 16.66], [-7.94, 4.59, 19.76], [-6.36, 3.67, 21.31], [-7.94, 4.59, 22.87], [-6.34, 3.66, 25.92], [-6.35, 5.49, 27.48], [-6.36, 3.65, 29.03], [-1.59, 0.93, 7.41], [-1.59, 2.76, 8.97], [-1.59, 0.93, 10.52], [-3.18, 0.0, 13.56], [-3.18, 1.83, 15.11], [-3.18, 0.0, 16.66], [-3.18, 1.83, 19.76], [-1.59, 0.92, 21.31], [-3.18, 1.83, 22.87], [-1.58, 0.89, 25.89], [-1.58, 2.73, 27.45], [-1.59, 0.89, 29.0], [-3.18, 3.68, 7.41], [-3.18, 0.01, 8.97], [-3.18, 3.68, 10.52], [-4.77, 2.75, 13.56], [-4.77, 4.59, 15.11], [-4.77, 2.75, 16.66], [-4.77, 4.59, 19.76], [-3.18, 3.67, 21.31], [-4.77, 4.59, 22.87], [-3.17, 3.64, 25.9], [-3.16, 5.48, 27.45], [-3.15, 3.65, 29.02], [-7.95, 0.93, 7.41], [-7.95, 2.76, 8.97], [-7.95, 0.93, 10.52], [0.0, 0.0, 13.56], [0.0, 1.83, 15.11], [-9.53, 0.0, 16.66], [0.0, 1.83, 19.76], [-7.94, 0.92, 21.31], [-9.53, 1.83, 22.87], [-7.93, 0.9, 25.92], [-7.94, 2.73, 27.46], [-7.95, 0.9, 29.04], [-0.0, 3.68, 7.41], [-0.0, 0.01, 8.97], [-0.0, 3.68, 10.52], [-1.59, 2.75, 13.56], [-1.59, 4.59, 15.11], [-1.59, 2.75, 16.66], [-1.59, 4.59, 19.76], [0.0, 3.67, 21.31], [-1.59, 4.59, 22.87], [-9.52, 3.65, 25.9], [-9.52, 5.48, 27.46], [-9.53, 3.64, 28.99], [-7.88, 2.21, 48.57], [-7.32, 4.96, 48.57], [-1.78, 3.4, 47.79], [-8.66, 0.64, 47.79], [-0.17, 4.48, 47.14], [-0.74, 1.73, 47.14], [-7.91, 0.51, 45.93], [-7.3, 3.26, 45.93], [-1.61, 1.6, 45.26], [-8.83, 4.35, 45.26], [-0.15, 2.7, 44.48], [-0.75, 5.46, 44.48], [-7.89, 4.29, 43.42], [-7.31, 1.54, 43.42], [-1.64, 5.39, 42.64], [-8.79, 2.64, 42.64], [-0.16, 0.99, 41.86], [-0.74, 3.74, 41.87], [-7.89, 2.53, 40.81], [-7.31, 5.28, 40.81], [-1.64, 3.63, 40.03], [-8.79, 0.88, 40.03], [-0.16, 4.73, 39.26], [-0.74, 1.98, 39.26], [-7.89, 0.76, 38.2], [-7.31, 3.52, 38.2], [-1.64, 1.87, 37.43], [-8.79, 4.62, 37.42], [-0.16, 2.97, 36.65], [-0.74, 0.22, 36.65], [-7.9, 4.49, 35.58], [-7.3, 1.74, 35.58], [-1.65, 0.09, 34.81], [-8.78, 2.83, 34.81], [-0.13, 1.15, 34.1], [-0.77, 3.91, 34.12], [-7.89, 2.68, 32.92], [-7.29, 5.43, 32.91], [-6.32, 3.73, 32.23], [-8.86, 1.0, 32.23], [-0.21, 4.94, 31.56], [-0.71, 2.18, 31.54], [-3.12, 2.21, 48.57], [-2.56, 4.96, 48.57], [-6.55, 3.4, 47.79], [-3.89, 0.64, 47.79], [-4.93, 4.48, 47.14], [-5.5, 1.73, 47.14], [-3.14, 0.51, 45.93], [-2.53, 3.26, 45.93], [-6.38, 1.6, 45.26], [-4.06, 4.35, 45.26], [-4.91, 2.7, 44.48], [-5.52, 5.46, 44.48], [-3.12, 4.29, 43.42], [-2.55, 1.54, 43.42], [-6.41, 5.39, 42.64], [-4.03, 2.64, 42.64], [-4.93, 0.99, 41.86], [-5.51, 3.74, 41.87], [-3.12, 2.53, 40.81], [-2.55, 5.28, 40.81], [-6.41, 3.63, 40.03], [-4.03, 0.88, 40.03], [-4.93, 4.73, 39.26], [-5.51, 1.98, 39.26], [-3.12, 0.76, 38.2], [-2.55, 3.52, 38.2], [-6.41, 1.87, 37.43], [-4.03, 4.62, 37.42], [-4.93, 2.97, 36.65], [-5.51, 0.22, 36.65], [-3.13, 4.49, 35.58], [-2.54, 1.74, 35.58], [-6.43, 0.08, 34.81], [-4.01, 2.83, 34.81], [-4.9, 1.15, 34.13], [-5.54, 3.9, 34.11], [-3.14, 2.66, 32.92], [-2.55, 5.42, 32.93], [-1.57, 3.74, 32.26], [-4.12, 0.97, 32.25], [-4.9, 4.86, 31.54], [-5.52, 2.11, 31.57]], "largest_force_eV_per_A": 0.046}, "notes_on_the_results": {"warnings": ["CoF₂'s d shells can be filled in several ways of nearly equal energy, and no lower one was sought, in the bulk or in a slab. Its gap and the work are less sure for that."]}, "run_times": ["structure search with the learned potential PET-MAD and D3 (156 atoms): 298 s on 16 vCPUs (AMD EPYC).", "r²SCAN+rVV10 potentials and edges of a bulk crystal in our DFT code, 2 runs (3 to 6 atoms): 6 to 9 s each on 16 vCPUs (AMD EPYC).", "HSE06 band edges of a bulk crystal in our DFT code, 2 runs (3 to 6 atoms): 8 to 17 s each on 16 vCPUs (AMD EPYC).", "r²SCAN+rVV10 relaxation of a slab in our DFT code, 3 runs (72 to 156 atoms): 45 to 2,344 s each on 16 vCPUs (Intel Xeon).", "r²SCAN+rVV10 single point of a slab in our DFT code, 3 runs (72 to 156 atoms): 35 to 424 s each on 16 vCPUs (AMD EPYC, Intel Xeon)."]}